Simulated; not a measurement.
{"title": "He dissolved in NiAl, between its sites and at its vacancies", "series": ["He in intermetallic compounds, at vacancies", "He in intermetallic compounds, between the sites", "Light impurities in NiAl, at Al vacancies", "Light impurities in NiAl, at Ni vacancies", "Light impurities in NiAl, between the sites"], "method": "Plane-wave PAW DFT in VASP 6.6.1, in a neutral periodic cell of the ideal crystal, of fixed size, with no spin–orbit coupling. The supercells have no spin, though PBEsol tested the guest's main structures for a moment. The learned potentials PET-MAD-S 1.6 and PET-OMAD-S 1.0 proposed structures and shaped the optimiser's steps, and give none of the values. r²SCAN relaxed them with quicker settings: a coarse 2×2×2 k-mesh, a smearing of 0.2 eV, a cutoff of 400 eV, and softer PAW datasets, some with fewer semicore shells. Those also gave the guest's force constants, by central differences with the host held still. Its final energies are single points at 500 eV, with the recommended or harder datasets, on a 5×5×5 mesh in the coarse mesh's density (Harris's energy), extrapolated from a smearing of 0.1 eV to none. For those each structure was given any symmetry that it had within 0.1 Å, and stretched to those datasets' lattice, which was relaxed at 800 eV. r²SCAN+rVV10, PBEsol and RPBE gave single points at those structures on the coarse mesh, stretched to each one's own lattice (for r²SCAN+rVV10 only to first order, by the pressure), and take r²SCAN's correction for the mesh and its force constants. Each relaxed its own gases and elements.", "search": "Each potential relaxed the guest from starts all over the crystal and within 2.8 Å of each vacancy, and shook the lowest forms. Forms with a neighbour of another element in the vacancy, and the guest at that neighbour's site, were also sought. r²SCAN screened the unlike low ones by single points, and relaxed the likeliest. A lower form can be missed, and the guest meets no other defect or guest. Twenty random cases were searched again, harder and from another seed but with the same potentials. They gave no lower interstitial, and one trap that was 0.04 eV lower. ", "definitions": "A solution energy is that of putting one guest atom in the crystal, in the lowest form found, and is positive where that costs energy. It's static unless it has the zero-point energies, of the guest and the gas alone. At a vacancy the guest may take the empty site or lie beside it, and the removed atom joins its own pure element (face-centred cubic Al; face-centred cubic Ni), so those energies are lower in a crystal that is poor in that element, and the sites are not for one equilibrium. A binding energy is that gained when an interstitial guest meets a vacancy that is already there. A solubility is the guests per host atom in equilibrium with 1 bar of each named gas, for an ideal gas and guests that don't meet. Above about −2 it only says how far the guest's activity must fall for the solution to be dilute, and any compound that the guest forms with the host would cap it. Values at a temperature count the guest's own harmonic vibrations and its equivalent places, but not the host's vibrations, expansion, melting or changes of phase, which can be worth a decade or two. A relaxation volume is the defect's swelling of the crystal at a fixed shape: the rise in the cell's pressure times its volume, over the bulk modulus for an even scaling of the perfect crystal. A free crystal's can differ much where the crystal is anisotropic or its atoms shift under pressure, and a small one even in sign. The strain energy is roughly what the even swelling would release, and hasn't been taken off.", "known_errors": "We found no sound measurement for this sort of guest and host, so these values are unchecked. In tests, a still finer mesh moved solution and binding energies by up to 0.07 eV (6%) in eight cases, harder datasets at 600 eV by up to 0.04 eV (1%) in six, and a self-consistent density moved five solution energies by up to 0.03 eV (1%). Seventeen metals' vacancies were within 3% of a second program's. The fine mesh's own correction can be 0.6 eV (20 to 60%), so the other methods, which borrow it, aren't wholly independent. The cell's size wasn't tested. Relaxation volumes come from the coarse mesh, and were up to 12% off for five interstitials, and probably about 20% for copper's vacancy, though one doubtful test gave 50%.", "host": {"name": "NiAl", "structure": "CsCl type", "space_group": "Pm-3m (221)", "r²SCAN lattice constants, Å": [2.862, 2.862, 2.862], "r²SCAN bulk modulus, under a uniform stretch with no relaxation, GPa": 180, "supercell": "108 sites, about 12 Å or more from their images", "formation energy, eV per atom": {"r²SCAN": -0.69, "r²SCAN+rVV10": -0.69, "PBEsol": -0.68, "RPBE": -0.64}, "r²SCAN mean Bader charges, e": {"Ni": -1.88, "Al": 1.88}}, "forms": {"as an interstitial": {"solution energy, eV": {"from He gas": {"static": {"r²SCAN": 5.0, "r²SCAN+rVV10": 5.01, "PBEsol": 4.66, "RPBE": 4.8}, "with zero-point energies": {"r²SCAN": 5.1, "r²SCAN+rVV10": 5.11, "PBEsol": 4.74, "RPBE": 4.89}}}, "agreement": "r²SCAN, r²SCAN+rVV10, PBEsol and RPBE put the static solution energy from He gas from 4.66 to 5.01 eV, a spread of 7% of r²SCAN's value.", "log₁₀ of the solubility in this form": {"under He": {"100 °C": {"r²SCAN": -73.7, "r²SCAN+rVV10": -73.8, "PBEsol": -69.1, "RPBE": -70.9}, "400 °C": {"r²SCAN": -43.2, "r²SCAN+rVV10": -43.3, "PBEsol": -40.7, "RPBE": -41.7}, "800 °C": {"r²SCAN": -29.1, "r²SCAN+rVV10": -29.2, "PBEsol": -27.6, "RPBE": -28.2}}}, "r²SCAN's lowest form": {"form": "The guest lies 1.1 Å from the nearest site, which is one of Ni.", "guest's nearest atoms' distances, Å": {"Ni": [1.65], "Al": [1.73]}, "guest's Bader charge, e": -0.18, "guest's Bader volume, Å³": 4.0, "quanta of the guest's vibrations, meV": [55, 55, 80], "relaxation volume, Å³": 10.3, "strain energy of the fixed cell, eV": 0.05, "atoms around the guest (x y z from it, Å)": "Ni 0.95 0.95 0.95; Al -1.00 -1.00 -1.00; Al -0.79 -0.79 2.11; Al 2.11 -0.79 -0.79; Al -0.79 2.11 -0.79; Ni 0.62 -2.34 0.62; Ni -2.34 0.62 0.62; Ni 0.62 0.62 -2.34; Al 2.07 -0.83 2.07; Al -0.83 2.07 2.07; Al 2.07 2.07 -0.83; Ni -2.20 -2.20 0.66; Ni 0.66 -2.20 -2.20; Ni -2.20 0.66 -2.20"}, "other low forms": [{"static energy over that form, eV": {"r²SCAN": 0.02, "r²SCAN+rVV10": 0.02, "PBEsol": -0.02, "RPBE": 0.02}, "in r²SCAN": {"form": "The guest lies 1.43 Å from the nearest site, which is one of Ni.", "guest's nearest atoms' distances, Å": {"Ni": [1.77, 1.77], "Al": [2.18, 2.18, 2.18, 2.18]}, "guest's Bader charge, e": -0.2, "guest's Bader volume, Å³": 4.1, "quanta of the guest's vibrations, meV": [53, 53, 54], "relaxation volume, Å³": 9.7, "strain energy of the fixed cell, eV": 0.04, "atoms around the guest (x y z from it, Å)": "Ni -1.77 0.00 0.00; Ni 1.77 0.00 0.00; Al 0.00 -1.54 1.54; Al 0.00 1.54 -1.54; Al 0.00 -1.54 -1.54; Al 0.00 1.54 1.54; Ni 1.40 -2.82 0.00; Ni 1.40 0.00 2.82; Ni -1.40 -2.82 0.00; Ni -1.40 0.00 2.82; Ni 1.40 0.00 -2.82; Ni 1.40 2.82 0.00; Ni -1.40 0.00 -2.82; Ni -1.40 2.82 0.00"}}]}, "at the Al vacancy": {"lone vacancy's formation energy, eV": {"r²SCAN": 2.31, "r²SCAN+rVV10": 2.35, "PBEsol": 2.21, "RPBE": 2.06}, "solution energy, with the making of the vacancy, eV": {"from He gas": {"static": {"r²SCAN": 4.27, "r²SCAN+rVV10": 4.28, "PBEsol": 3.98, "RPBE": 3.99}, "with zero-point energies": {"r²SCAN": 4.36, "r²SCAN+rVV10": 4.37, "PBEsol": 4.07, "RPBE": 4.08}}}, "binding energy, eV": {"static": {"r²SCAN": 3.04, "r²SCAN+rVV10": 3.08, "PBEsol": 2.9, "RPBE": 2.87}, "with zero-point energies": {"r²SCAN": 3.05, "r²SCAN+rVV10": 3.08, "PBEsol": 2.89, "RPBE": 2.87}}, "agreement": "r²SCAN, r²SCAN+rVV10, PBEsol and RPBE put the static binding energy from 2.87 to 3.08 eV, a spread of 7% of r²SCAN's value.", "log₁₀ of the vacancies per host atom that would trap half of the guests": {"100 °C": {"r²SCAN": -40.4, "r²SCAN+rVV10": -40.9, "PBEsol": -38.5, "RPBE": -38.1}, "400 °C": {"r²SCAN": -22.1, "r²SCAN+rVV10": -22.3, "PBEsol": -21.0, "RPBE": -20.8}, "800 °C": {"r²SCAN": -13.6, "r²SCAN+rVV10": -13.7, "PBEsol": -12.9, "RPBE": -12.7}}, "the lone vacancy, in r²SCAN": "Its lowest form found isn't the plain one. Site with no atom of its own within 0.7 Å: Ni (2.5 Å from the emptied site). An atom of Ni (0.1 Å from the emptied site) stands on a site of Al.", "in r²SCAN": {"form": "The guest is on a site of Ni, 0.02 Å from its centre. An atom of Ni (2.5 Å from the guest) stands on a site of Al.", "guest's nearest atoms' distances, Å": {"Al": [2.42, 2.42, 2.42, 2.49, 2.5, 2.5, 2.5], "Ni": [2.45, 2.9, 2.9, 2.9, 2.92, 2.92, 2.92]}, "guest's Bader charge, e": -0.14, "guest's Bader volume, Å³": 5.1, "quanta of the guest's vibrations, meV": [59, 62, 62], "relaxation volume, Å³": -2.2, "strain energy of the fixed cell, eV": 0.0, "atoms around the guest (x y z from it, Å)": "Al -1.42 -1.42 -1.36; Al 1.36 -1.42 1.42; Al -1.42 1.36 1.42; Ni -1.42 -1.42 1.42; Al 1.44 1.44 -1.44; Al 1.45 -1.43 -1.45; Al 1.45 1.45 1.43; Al -1.43 1.45 -1.45; Ni 0.00 0.00 -2.90; Ni 2.90 0.00 0.00; Ni 0.00 2.90 0.00; Ni 0.03 -2.92 -0.03; Ni -2.92 0.03 -0.03; Ni 0.03 0.03 2.92"}}, "at the Ni vacancy": {"lone vacancy's formation energy, eV": {"r²SCAN": 1.12, "r²SCAN+rVV10": 1.15, "PBEsol": 1.15, "RPBE": 1.06}, "solution energy, with the making of the vacancy, eV": {"from He gas": {"static": {"r²SCAN": 3.05, "r²SCAN+rVV10": 3.06, "PBEsol": 2.87, "RPBE": 2.95}, "with zero-point energies": {"r²SCAN": 3.14, "r²SCAN+rVV10": 3.15, "PBEsol": 2.96, "RPBE": 3.04}}}, "binding energy, eV": {"static": {"r²SCAN": 3.07, "r²SCAN+rVV10": 3.11, "PBEsol": 2.94, "RPBE": 2.92}, "with zero-point energies": {"r²SCAN": 3.07, "r²SCAN+rVV10": 3.11, "PBEsol": 2.93, "RPBE": 2.92}}, "agreement": "r²SCAN, r²SCAN+rVV10, PBEsol and RPBE put the static binding energy from 2.92 to 3.11 eV, a spread of 6% of r²SCAN's value.", "log₁₀ of the vacancies per host atom that would trap half of the guests": {"100 °C": {"r²SCAN": -40.8, "r²SCAN+rVV10": -41.2, "PBEsol": -39.1, "RPBE": -38.7}, "400 °C": {"r²SCAN": -22.2, "r²SCAN+rVV10": -22.5, "PBEsol": -21.3, "RPBE": -21.1}, "800 °C": {"r²SCAN": -13.7, "r²SCAN+rVV10": -13.8, "PBEsol": -13.1, "RPBE": -12.9}}, "in r²SCAN": {"form": "The guest is on a site of Ni, 0.0 Å from its centre.", "guest's nearest atoms' distances, Å": {"Al": [2.48, 2.48, 2.48, 2.48, 2.48, 2.48, 2.48, 2.48], "Ni": [2.9, 2.9, 2.9, 2.9, 2.9, 2.9]}, "guest's Bader charge, e": -0.15, "guest's Bader volume, Å³": 5.2, "quanta of the guest's vibrations, meV": [62, 62, 62], "relaxation volume, Å³": 1.4, "strain energy of the fixed cell, eV": 0.0, "atoms around the guest (x y z from it, Å)": "Al -1.43 1.43 1.43; Al 1.43 -1.43 1.43; Al -1.43 -1.43 -1.43; Al -1.43 -1.43 1.43; Al 1.43 1.43 -1.43; Al 1.43 1.43 1.43; Al -1.43 1.43 -1.43; Al 1.43 -1.43 -1.43; Ni 0.00 0.00 2.90; Ni -2.90 0.00 0.00; Ni 0.00 -2.90 0.00; Ni 2.90 0.00 0.00; Ni 0.00 0.00 -2.90; Ni 0.00 2.90 0.00"}}}, "run_times": ["a perfect crystal, relaxed in r²SCAN in VASP, 4 runs (1 to 2 atoms): 49 to 99 s each on 32 vCPUs (AMD EPYC).", "a perfect crystal, relaxed in PBEsol in VASP, 3 runs (1 to 2 atoms): 27 to 43 s each on 32 vCPUs (AMD EPYC, Intel Xeon).", "a perfect crystal, relaxed in RPBE in VASP, 3 runs (1 to 2 atoms): 27 to 74 s each on 32 vCPUs (AMD EPYC, Intel Xeon).", "a perfect crystal, relaxed in r²SCAN+rVV10 in VASP, 3 runs (1 to 2 atoms): 52 to 110 s each on 32 vCPUs (AMD EPYC, Intel Xeon).", "a reference gas, relaxed in r²SCAN in VASP, with its vibrations (1 atoms): 48 s on 16 vCPUs (AMD EPYC).", "a reference gas, relaxed in PBEsol in VASP, with its vibrations (1 atoms): 33 s on 16 vCPUs (AMD EPYC).", "a reference gas, relaxed in RPBE in VASP, with its vibrations (1 atoms): 43 s on 16 vCPUs (AMD EPYC).", "a reference gas, relaxed in r²SCAN+rVV10 in VASP, with its vibrations (1 atoms): 65 s on 16 vCPUs (AMD EPYC).", "single points in r²SCAN and r²SCAN+rVV10 in VASP, with Bader charges by critic2, and r²SCAN's levels on the fine mesh, 10 runs (107 to 109 atoms): 1,374 to 4,587 s each on 32 vCPUs (AMD EPYC, Intel Xeon).", "a PBEsol single point in VASP, on the coarse mesh, 10 runs (107 to 109 atoms): 462 to 1,007 s each on 16 vCPUs (AMD EPYC, Intel Xeon).", "a RPBE single point in VASP, on the coarse mesh, 10 runs (107 to 109 atoms): 502 to 1,124 s each on 16 vCPUs (AMD EPYC, Intel Xeon).", "a search for forms and paths with the learned potential PET-MAD-S 1.6, which only proposes structures (109 atoms): 712 s on 8 vCPUs (Intel Xeon).", "a search for forms and paths with the learned potential PET-OMAD-S 1.0, which only proposes structures (109 atoms): 1,151 s on 8 vCPUs (Intel Xeon).", "the choice of the next runs, with any further paths from the learned potential PET-MAD-S 1.6, 9 runs: 2 to 101 s each on 4 vCPUs (AMD EPYC, Intel Xeon).", "a r²SCAN single point in VASP, to screen a proposed structure, 14 runs (107 to 109 atoms): 509 to 1,625 s each on 16 vCPUs (AMD EPYC, Intel Xeon).", "a r²SCAN relaxation in VASP, with the guest's force constants, 6 runs (108 to 109 atoms): 1,533 to 8,882 s each on 32 vCPUs (AMD EPYC, Intel Xeon).", "a r²SCAN search for a saddle in VASP, with the guest's force constants and a descent to its ends, 7 runs (109 atoms): 1,092 to 15,833 s each on 32 vCPUs (AMD EPYC, Intel Xeon).", "a r²SCAN search for a saddle in VASP, from an elastic band, with the guest's force constants and a descent to its ends, 3 runs (109 atoms): 7,087 to 12,146 s each on 32 vCPUs (AMD EPYC).", "PBEsol single points in VASP, with and without spin, 4 runs (108 to 109 atoms): 1,001 to 2,183 s each on 16 vCPUs (AMD EPYC, Intel Xeon).", "a search for single sites' forms with the learned potential PET-MAD-S 1.6, which only proposes structures, 2 runs (107 atoms): 246 to 371 s each on 4 vCPUs (AMD EPYC).", "a search for single sites' forms with the learned potential PET-OMat-S 1.0, which only proposes structures, 2 runs (107 atoms): 236 to 317 s each on 4 vCPUs (AMD EPYC).", "a r²SCAN relaxation in VASP, 2 runs (107 atoms): 1,258 to 2,223 s each on 32 vCPUs (AMD EPYC).", "a search for the guest's forms at a vacancy with the learned potential PET-MAD-S 1.6, which only proposes structures, 4 runs (108 atoms): 102 to 235 s each on 8 vCPUs (AMD EPYC, Intel Xeon).", "a search for the guest's forms at a vacancy with the learned potential PET-OMAD-S 1.0, which only proposes structures, 2 runs (108 atoms): 130 to 339 s each on 8 vCPUs (AMD EPYC)."]}